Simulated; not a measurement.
{"property": "segregation of a dopant, solute or vacancy to a planar fault", "host": "Nb", "host_structure": "bcc", "fault": "coherent twin boundary on (1 1 2)", "guest": "Cd on a site of Nb", "series": ["Guests on sites of Nb at the coherent twin boundary on (1 1 2) in bcc Nb"], "definition": "A segregation energy is that of the cell with the guest at a site, less that with it at the reference, 8.8 Å from the fault's middle. A negative one means that the fault binds the guest. The crystal is mirrored across the boundary. As the clean fault relaxed, its two sides moved 0.5 Å sideways from the ideal structure's.", "method": "r²SCAN, with plane waves and PAW, in a fixed periodic cell of 156 sites, in which the faults lie 18 Å apart and the guest 9.3 Å from its images. The learned potential PET-MAD, which knows no charge, relaxed 15 starts, with the guest or its neighbours pushed off each site. r²SCAN relaxed every atom, from each ideal site, keeping each start's symmetry, with each grain's centre held sideways. The plane waves faded out smoothly about a cutoff of 390 eV, with Gaussian smearing of 0.2 eV, and energies are taken to zero width. It was relaxed on 4×4×1 k-points, and its energy is on 7×6×2 (generalised). The DFT code's search for lower electronic states ran on each final structure, on the coarser mesh, and included magnetic ones. PBEsol and RPBE repeated the main sites as single points on r²SCAN's structures, at 300 and 300 eV. The structures were scaled by 0.991 for PBEsol and 1.008 for RPBE, which brings the pure host to that functional's own volume. There is no spin–orbit coupling, and no vibration or temperature. Neighbours are listed out to 3.49 Å, or to 1.22 times the nearest one's distance if that is more.", "known_errors": "These segregation energies haven't been checked against measurements. Wider or longer cells, or denser k-meshes, moved the energies of ten substitutional solutes in nonmagnetic elemental metals by 0.005 eV (5%) on average, and at most by 0.02. Larger cells weren't tried in compounds. A search with three times the starts and no symmetry changed one of 13 cases drawn at random, none of them an interstitial, by over 0.01 eV. That was Ni in TiN, by 0.06, which can leave its site in several directions. A metal's expansion is an estimate, corrected by the finer mesh's stress and a guessed stiffness, and can differ by 0.05 Å from its relaxed structure's.", "doubts": ["Some of these results are doubtful; see the notes after them."], "segregation_energy_on_the_site_nearest_the_fault's_middle_eV": {"r2SCAN": -0.045, "PBEsol": -0.067, "RPBE": -0.061}, "agreement": "The methods agree on the sign. They span 0.022, or 38% of their mean size.", "sites": [{"height_ang": -0.68, "segregation_energy_eV": {"r2SCAN": -0.045, "PBEsol": -0.067, "RPBE": -0.061}, "r2SCAN": {"without_the_guest": {"neighbours_ang": "1 Nb at 2.805, 2 Nb at 2.842, 2 Nb at 2.861, 1 Nb at 2.908, 4 Nb at 3.060, 1 Nb at 3.242, 2 Nb at 3.380", "bader_charge_e": 0.01}, "neighbours_ang": "1 Nb at 2.895, 2 Nb at 2.901, 2 Nb at 2.936, 1 Nb at 2.967, 2 Nb at 3.064, 2 Nb at 3.076, 1 Nb at 3.209, 2 Nb at 3.352", "move_off_the_site_ang": 0.04, "bader_charge_e": -0.78, "segregation_on_the_coarser_mesh_eV": -0.026}}, {"height_ang": -2.06, "segregation_energy_eV": {"r2SCAN": 0.137, "PBEsol": 0.124, "RPBE": 0.103}, "r2SCAN": {"without_the_guest": {"neighbours_ang": "1 Nb at 2.805, 1 Nb at 2.829, 4 Nb at 2.844, 2 Nb at 2.861, 1 Nb at 3.287, 2 Nb at 3.299, 2 Nb at 3.380", "bader_charge_e": -0.03}, "neighbours_ang": "2 Nb at 2.898, 1 Nb at 2.903, 1 Nb at 2.908, 1 Nb at 2.915, 1 Nb at 2.923, 2 Nb at 2.929, 1 Nb at 3.212, 2 Nb at 3.271, 2 Nb at 3.387", "move_off_the_site_ang": 0.08, "bader_charge_e": -0.78, "segregation_on_the_coarser_mesh_eV": 0.13}}, {"height_ang": -3.38, "segregation_energy_eV": {"r2SCAN": 0.125}, "r2SCAN": {"without_the_guest": {"neighbours_ang": "2 Nb at 2.846, 1 Nb at 2.851, 2 Nb at 2.861, 2 Nb at 2.866, 1 Nb at 2.908, 1 Nb at 3.242, 2 Nb at 3.289, 2 Nb at 3.299, 1 Nb at 3.320", "bader_charge_e": 0.02}, "neighbours_ang": "3 Nb at 2.923, 3 Nb at 2.941, 1 Nb at 2.948, 1 Nb at 2.983, 1 Nb at 3.226, 2 Nb at 3.252, 2 Nb at 3.290, 1 Nb at 3.318", "move_off_the_site_ang": 0.02, "bader_charge_e": -0.78, "segregation_on_the_coarser_mesh_eV": 0.125}}, {"height_ang": -7.44, "segregation_energy_eV": {"r2SCAN": -0.04}, "r2SCAN": {"without_the_guest": {"neighbours_ang": "5 Nb at 2.859, 3 Nb at 2.866, 1 Nb at 3.295, 4 Nb at 3.304, 1 Nb at 3.319", "bader_charge_e": 0.0}, "neighbours_ang": "7 Nb at 2.940, 1 Nb at 2.945, 2 Nb at 3.285, 3 Nb at 3.294, 1 Nb at 3.309", "move_off_the_site_ang": 0.0, "bader_charge_e": -0.8, "segregation_on_the_coarser_mesh_eV": -0.046}}, {"height_ang": -8.78, "role": "the reference", "stands_at_eV": 0.0, "r2SCAN": {"without_the_guest": {"neighbours_ang": "8 Nb at 2.861, 6 Nb at 3.305", "bader_charge_e": 0.0}, "neighbours_ang": "8 Nb at 2.939, 6 Nb at 3.292", "move_off_the_site_ang": 0.0, "bader_charge_e": -0.8}}], "relaxation_volume_at_the_reference_from_the_cell's_pressure_r2SCAN_ang3": 1.7, "clean_fault_r2SCAN": {"energy_mJ_per_m2": 239, "expansion_along_the_normal_ang": 0.03, "volume_for_each_site_ang3": 18.06}, "perfect_crystal_r2SCAN": {"space_group": "Im-3m (229)", "unstrained_cell_to_which_the_indices_refer": {"a_ang": 3.304, "b_ang": 3.304, "c_ang": 3.304, "alpha": 90.0, "beta": 90.0, "gamma": 90.0}, "bulk_modulus_at_fixed_shape_and_sites_GPa": 174}, "structures_r2SCAN": {"about": "The atoms are those nearest the guest, in Å from it, with z along the fault's normal.", "cell_ang": [[0.0, -9.344, 0.0], [8.583, 4.672, 0.0], [0.0, 0.0, 35.13]], "at_a_height_of_-0.68_ang": ["Cd 0.000 0.000 0.000", "Nb -0.581 0.000 2.836", "Nb 0.885 -2.388 -1.390", "Nb 0.885 2.388 -1.390", "Nb -2.934 0.000 0.026", "Nb -1.081 0.000 -2.731", "Nb 2.966 0.000 0.080", "Nb -1.426 2.309 1.421", "Nb -1.426 -2.309 1.421", "Nb 1.468 -2.317 1.392", "Nb 1.468 2.317 1.392", "Nb 1.817 0.000 -2.646", "Nb -1.992 2.338 -1.343", "Nb -1.992 -2.338 -1.343", "Nb 2.316 0.000 2.821", "Nb -3.438 0.000 2.795", "Nb 3.726 -2.333 -1.331", "Nb 3.726 2.333 -1.331", "Nb -0.090 -2.338 -4.021", "Nb -0.090 2.338 -4.021", "Nb 0.039 4.672 0.045", "Nb 0.363 -2.325 4.107", "Nb 0.363 2.325 4.107", "Nb -3.908 0.000 -2.678", "Nb -4.267 2.330 1.415", "Nb -4.267 -2.330 1.415"], "at_the_reference": ["Cd 0.000 0.000 0.000", "Nb 0.975 -2.398 -1.388", "Nb -0.975 2.398 1.388", "Nb 0.975 2.398 -1.388", "Nb -0.975 -2.398 1.388", "Nb 0.972 0.000 2.774", "Nb -0.972 0.000 -2.774", "Nb 2.942 0.000 -0.001", "Nb -2.942 0.000 0.001", "Nb 1.906 -2.324 1.343", "Nb -1.906 2.324 -1.343", "Nb 1.906 2.324 1.343", "Nb -1.906 -2.324 -1.343", "Nb 1.901 0.000 -2.689", "Nb -1.901 0.000 2.689", "Nb 3.812 0.000 2.701", "Nb 0.000 4.672 0.000", "Nb -3.812 0.000 -2.701", "Nb -3.824 2.338 1.342", "Nb 3.824 -2.338 -1.342", "Nb -3.824 -2.338 1.342", "Nb 3.824 2.338 -1.342", "Nb 0.008 -2.338 4.061", "Nb -0.008 -2.338 -4.061", "Nb 0.008 2.338 4.061", "Nb -0.008 2.338 -4.061"]}, "notes_on_the_results": {"doubts": ["The two farthest sites differ by 0.040 eV, or 29% of the largest energy near the fault, so the reference is that uncertain."]}, "run_times": ["r²SCAN relaxation of the perfect crystal, in the DFT code (1 atoms): 10 s on 8 vCPUs (AMD EPYC).", "a search of a boundary's structures on the learned potential PET-MAD (26 atoms): 52 s on 16 vCPUs (AMD EPYC).", "r²SCAN relaxation of a fault, with single points of it and of the perfect crystal, in the DFT code (26 atoms): 2,596 s on 16 vCPUs (Intel Xeon).", "a search of a guest's sites and forms on the learned potential PET-MAD (156 atoms): 50 s on 16 vCPUs (AMD EPYC).", "r²SCAN runs of the wide cell without a guest, in the DFT code, 2 runs (156 atoms): 366 to 1,792 s each on 16 vCPUs (AMD EPYC 9755, Intel Xeon).", "r²SCAN relaxation and single point of a guest at one site, in the DFT code, 5 runs (156 atoms): 1,551 to 1,821 s each on 32 vCPUs (AMD EPYC 9755).", "PBEsol search for the perfect crystal's volume, in the DFT code (1 atoms): 4 s on 8 vCPUs (AMD EPYC).", "PBEsol single points on r²SCAN's structures, in the DFT code, 3 runs (156 atoms): 908 to 1,124 s each on 16 vCPUs (AMD EPYC 9755, Intel Xeon 6975P-C).", "RPBE search for the perfect crystal's volume, in the DFT code (1 atoms): 4 s on 8 vCPUs (AMD EPYC).", "RPBE single points on r²SCAN's structures, in the DFT code, 3 runs (156 atoms): 1,158 to 1,215 s each on 16 vCPUs (AMD EPYC 9755)."]}